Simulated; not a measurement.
{"formula": "AuSiF6", "space_group": "P-1", "property": "Bader charges", "method": {"name": "r²SCAN, with Bader's analysis of the density", "program": "our DFT code", "known_error": "In our tests on over 100 crystals, our DFT code's and VASP's mean charges of an element differed by 0.01 e in the median, and by about 0.3 e at most, in perchlorates, where our DFT code's match a calculation with all the electrons."}, "notes": ["Sites are numbered by element in the order of the structure's list, and are given only where an element's atoms differ by 0.05 e or more.", "A Bader charge is not an oxidation state: in a salt it's usually smaller, and in an alloy it also counts how the atoms share the space.", "Our own script averages the atoms' charges, and gives any maximum of the density on a bond between two like atoms of a non-metal or metalloid to those atoms.", "The values leave out spin–orbit coupling.", "The remaining notes are on the crystal's structure and ground state.", "With spin–orbit coupling a gap in r²SCAN is usually too narrow, so it needn't be nearer the real one than the gap without.", "r²SCAN can choose the wrong magnetic order, or give one to a crystal that really has none."], "caution": "The crystal's structure or ground state is in some doubt; see the notes after the results.", "structure": {"cell": {"a": 4.813, "b": 5.432, "c": 5.123, "alpha": 66.88, "beta": 89.76, "gamma": 58.04}, "sites": [["Au", "1a", 0, 0, 0], ["Si", "1f", 0.5, 0, 0.5], ["F", "2i", 0.1296, 0.1753, 0.2501], ["F", "2i", 0.2623, 0.1602, 0.7162], ["F", "2i", 0.4837, 0.3345, 0.3256]], "relaxed_in": "r²SCAN", "starting_structure": "a guess, made by putting other elements into a known structure and scaling its cell"}, "values": {"mean_charges_e": {"Au": 1.32, "Si": 3.41, "F": -0.79}, "charges_of_unlike_sites_e": {"F1": -0.76, "F2": -0.76, "F3": -0.85}, "mean_basin_volumes_Å3": {"Au": 19.1, "Si": 2.3, "F": 13.2}}, "ground_state": {"method": "r²SCAN", "program": "our DFT code", "energy_above_hull_meV_per_atom": 54, "magnetic_order": "antiferromagnetic"}, "notes_on_the_results": {"notes": ["The remaining notes are on the crystal's structure and ground state.", "The crystal's relaxation moved far from the starting structure.", "Without a U, the gap in r²SCAN of a compound with moments on an open d shell can be several times too narrow."]}, "run_times": {"this_property": ["Our DFT code, r²SCAN single point with Bader charges (16 atoms, 192 k-points, spin-polarised): 26 s on 16 vCPUs (AMD EPYC)."]}}